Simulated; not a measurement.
{"formula": "RbLa(NH2)4", "space_group": "C2/c", "property": "band gap", "method": {"name": "HSE06, without phonons or spin–orbit coupling, but for the values that name the coupling", "program": "dft", "known_error": "In our tests on 150 semiconductors to which it gave 1 to 4 eV, HSE06 missed the measured gap by 0.3 eV on average, and was up to about 1 eV too narrow in ionic ones."}, "notes": ["Coordinates of k are in the reciprocal axes of the conventional cell."], "structure": {"cell": {"a": 7.496, "b": 17.689, "c": 6.108, "beta": 117.53}, "sites": [["Rb", "4e", 0, 0.1908, 0.25], ["La", "4e", 0, 0.4286, 0.25], ["N", "8f", 0.2119, 0.4546, 0.7079], ["N", "8f", 0.2172, 0.3317, 0.192], ["H", "8f", 0.1387, 0.1572, 0.7736], ["H", "8f", 0.1488, 0.0212, 0.2202], ["H", "8f", 0.1595, 0.3043, 0.0259], ["H", "8f", 0.2144, 0.4218, 0.8472]], "relaxed_in": "r²SCAN", "starting_structure": "a guess, made by putting other elements into another crystal's structure, and relaxing or resizing it with learned potentials"}, "values": {"band_gap_eV": 3.85, "gap_type": "indirect", "valence_top_at": "zone-boundary point k = (0, 1, 0)", "conduction_bottom_at": "Γ", "least_direct_gap_eV": 4.0, "least_direct_gap_at": "Γ", "band_gap_with_spin_orbit_eV": 3.85}, "ground_state": {"method": "r²SCAN", "program": "dft", "energy_above_hull_meV_per_atom": 0, "band_gap_eV": 2.96, "magnetic_order": "none"}, "notes_on_the_results": {"notes": ["Spin–orbit coupling doesn't change the gap in r²SCAN on this structure, and so is taken not to change HSE06's."]}, "run_times": {"this_property": ["HSE06 single point with band energies (28 atoms, 36 k-points, bands at 4 k-points): 38 s on 16 vCPUs (Intel Xeon).", "r²SCAN+SOC single point with band energies (28 atoms, 36 k-points, with a search for the band edges over many further k-points): 14 s on 16 vCPUs (Intel Xeon).", "Together these used 14 vCPU-minutes.", "Of these, the runs added for a study of the band edges with spin–orbit coupling (methods run: r²SCAN+SOC) used 3.7 vCPU-minutes.", "A calculation may also rest on runs that weren't added for it."]}}